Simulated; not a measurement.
{"material": "Pm-3m ScAl₃(111) on P6₃/mmc WSe₂(0001)", "family": "metals on semiconductors and insulators", "design": {"substrate": "WSe2", "film": "ScAl3", "fit": 1}, "method": "One abrupt interface between two stoichiometric slabs in vacuum, at 0 K, with the film strained to the substrate. Indices are on the axes of each space group's standard setting. Each crystal was relaxed beforehand in r²SCAN+rVV10 in VASP. The learned potential PET-MAD ranked its faces and endings, and with D3 chose the arrangement, and but for magnetic metals and some other magnets set the film's thinning and inner displacements and each slab's far face, which DFT holds as they are. r²SCAN+rVV10 in our DFT code (PAW, 480 eV, dipole correction) relaxed up to 6 Å on each side of the interface, and the same atoms of each slab alone, for up to three pairs of endings. The values are those of the pair with the highest work of separation less the cost of its two cuts, which is the potential's less what the bare slabs gain in DFT. Band edges are those of the unstrained bulk crystals in HSE06, plus any spin–orbit shift from r²SCAN in VASP, lined up by the atoms' potentials in each slab's middle, and followed to the interface along any field there.", "check_against_measurements": {"summary": "The barriers were compared with published measurements on 249 pairs, whatever face was measured and with a pair's two barriers related by its measured gap, and were 0.45 eV off for electrons and 0.53 for holes (root mean square), with the largest misses on wide gaps. Their differences between two substrates under one metal beat predicting none, though for electrons only narrowly without the gaps of over 5 eV, but those between two metals on one substrate didn't: they were 0.44 eV off against 0.38, though 70% of those measured at 0.2 eV or more had the right sign. The works were compared with those of 62 pairs, mostly from liquid drops on ceramics or glass and then raised by 28% (the median by which the solid metals' calculated surface energies exceed their liquids' measured surface tensions), and were 0.76 J/m² too high on average, most of all on nitrides, SiC and diamond, and their differences were worse than predicting none (1.04 against 0.54 J/m²). The dipole is unchecked. Where two metals' barriers were calculated to differ by 0.65 eV or more, the measured difference was typically a third of that, so a ranking of metals is the calculation's, and may not hold in real contacts. The 25 electron barriers that were calculated at 0.6 eV or less, with 1.5 eV or more for holes, were 0.5 eV too low on average. About a fifth of the library was added after this comparison: most of its magnets, ordered alloys and semimetals, every crystal of over 24 atoms, and those with Pr, Nd or a noble gas. Eleven electron barriers with those metals, seven of them Cr's, were then 0.77 eV off, or 0.43 without Cr on BN, which was 2.2 eV too low. Three more were stopped unfinished.", "properties": {"electron barrier": {"bar": "missed, with an error in a change of substrate of 0.63 eV, against a bar of 0.40 and 1.31 for predicting no change", "least_change_taken_as_resolved": "0.65 eV"}, "hole barrier": {"bar": "missed, with an error in a change of substrate of 0.80 eV, against a bar of 0.40 and 1.71 for predicting no change", "least_change_taken_as_resolved": "0.8 eV"}}, "failed": {"a barrier's change between two metals on one substrate": "an error of 0.44 eV, against a bar of 0.40 and 0.38 for predicting no change", "work of separation": "an error in a change of 1.04 J/m², against a bar of 0.45 and 0.54 for predicting no change"}}, "known_limit": "Against measurements of liquid metals on crystals with a gap, this method's works of separation did worse than predicting no change. They are those of ideal, clean faces, and can be many times the measured ones, above all on diamond, SiC and nitrides.", "warnings": ["Nothing tests how far the two crystals would react in time, or whether this interface could be grown. Other faces, endings or oxygen contents can give very different values."], "substrate": {"formula": "WSe2", "space_group": "P6_3/mmc", "lattice_lengths_A": [3.299, 3.299, 13.083], "face": "(0001)", "cells_in_the_ending": 1, "outer_planes_before_relaxing": "Se, W at 1.7 Å", "on_the_relaxed_bare_face": "each element's outermost atom lies at a depth of 0.0 Å for Se and 1.7 Å for W", "hse06_gap_eV": 1.42, "r2scan_rvv10_gap_without_spin_orbit_coupling_eV": 1.12, "spin_orbit_coupling_included": true, "bare_ionisation_energy_eV": 5.12, "bare_electron_affinity_eV": 3.7}, "film": {"formula": "ScAl3", "space_group": "Pm-3m", "lattice_lengths_A": [4.079, 4.079, 4.079], "face": "(111)", "cells_in_the_ending": 1, "outer_planes_before_relaxing": "ScAl₃, ScAl₃ at 2.4 Å", "on_the_relaxed_bare_face": "each element's outermost atom lies at a depth of 0.0 Å for Al and 0.2 Å for Sc", "note": "The lattice lengths are the unstrained crystal's, and the bare levels the strained film's.", "bare_work_function_eV": 4.39}, "fit": "1 cell of ScAl₃(111) on 3 of WSe₂(0001), with [1-10] along [1-100], in 28.3 Å² and 56 atoms; the film is strained by −0.9% and −0.9% in the plane and +0.7% along its normal", "values": {"electron_barrier_eV": 0.61, "hole_barrier_eV": 0.81, "work_of_separation_J_per_m2": 0.38, "shortest_distance_across_A": 3.35, "interface_dipole_eV": 0.08}, "standard_errors": {}, "definitions": {"electron_barrier_eV": "The substrate's conduction edge less the Fermi level.", "hole_barrier_eV": "The Fermi level less the substrate's valence edge.", "work_of_separation_J_per_m2": "The energy to part the interface into two relaxed slabs, with the film still strained.", "shortest_distance_across_A": "The shortest distance between an atom of the substrate and one of the film.", "interface_dipole_eV": "How far joining raises the film's levels against the substrate's, from where a common vacuum level puts them."}, "search": ["the learned potential PET-MAD, with D3's dispersion, relaxed 32 placings, and has a work of separation of 0.81 J/m² for this one", "WSe₂ ends, before relaxing and in one cell of its face, in Se, W at 1.7 Å", "ScAl₃ ends, before relaxing and in one cell of its face, in ScAl₃, ScAl₃ at 2.4 Å"], "other_endings": [], "bonding": "shortest distance across 3.35 Å (Al–Se, the film's atom first); contacts within 1.17 times their covalent radii and 0.7 Å of both atoms' shortest: none", "structure": {"cell_A": [[0.0, 5.715, 0.0], [-4.949, -2.857, 0.0], [0.0, 0.0, 50.4]], "symbols": "Se W Se Se W Se Se W Se Se W Se Se W Se Se W Se Se W Se Se W Se Se W Se Se W Se Se W Se Se W Se Sc Al Al Al Sc Al Al Al Sc Al Al Al Sc Al Al Al Sc Al Al Al", "substrate_atoms": 36, "positions_from_the_learned_potential_A": [[-1.64, 0.95, 7.53], [-3.3, 1.9, 9.2], [-1.65, 0.95, 10.86], [-3.3, 1.9, 14.17], [-1.65, 0.95, 15.84], [-3.3, 1.9, 17.5], [-1.65, 0.95, 20.71], [-3.3, 1.9, 22.38], [-1.65, 0.95, 24.05], [-3.36, 1.89, 27.35], [-1.71, 0.94, 29.03], [-3.35, 1.91, 30.68], [-3.29, 3.8, 7.53], [-4.95, -0.96, 9.2], [-3.3, 3.8, 10.86], [-0.0, 1.9, 14.17], [-3.3, -1.9, 15.84], [-0.0, 1.9, 17.5], [-3.3, -1.9, 20.71], [-0.0, 1.9, 22.38], [-3.3, -1.9, 24.05], [-0.06, 1.89, 27.35], [-3.35, -1.92, 29.02], [-0.05, 1.88, 30.68], [-4.94, 0.95, 7.53], [-1.65, 4.76, 9.2], [-4.95, 0.95, 10.86], [-1.65, 4.76, 14.17], [-0.0, 3.81, 15.84], [-1.65, 4.76, 17.5], [-0.0, 3.81, 20.71], [-1.65, 4.76, 22.38], [-0.0, 3.81, 24.05], [-1.7, -0.96, 27.35], [-0.06, 3.8, 29.02], [-1.72, -0.96, 30.68], [-3.33, -1.88, 42.77], [-0.86, -0.44, 42.86], [-0.86, 2.39, 42.86], [-3.31, 0.98, 42.87], [-0.03, 3.83, 40.39], [-2.5, 2.39, 40.45], [-2.5, -0.45, 40.45], [-0.04, 0.97, 40.45], [-1.68, 0.97, 38.06], [-4.15, -0.46, 38.06], [-4.15, 2.4, 38.06], [-1.68, 3.83, 38.06], [-3.33, -1.89, 35.72], [-0.85, -0.47, 35.68], [-0.85, 2.41, 35.68], [-3.34, 0.97, 35.68], [-0.03, 3.83, 33.2], [-2.47, 2.35, 33.38], [-2.49, -0.4, 33.38], [-0.09, 0.96, 33.38]], "relaxed_positions_A": [[-1.64, 0.95, 7.53], [-3.3, 1.9, 9.2], [-1.65, 0.95, 10.86], [-3.3, 1.9, 14.17], [-1.65, 0.95, 15.84], [-3.3, 1.9, 17.5], [-1.65, 0.95, 20.71], [-3.3, 1.9, 22.38], [-1.65, 0.95, 24.05], [-3.36, 1.82, 27.18], [-1.71, 0.87, 28.85], [-3.36, 1.82, 30.51], [-3.29, 3.8, 7.53], [-4.95, -0.96, 9.2], [-3.3, 3.8, 10.86], [0.0, 1.9, 14.17], [-3.3, -1.9, 15.84], [0.0, 1.9, 17.5], [-3.3, -1.9, 20.71], [0.0, 1.9, 22.38], [-3.3, -1.9, 24.05], [-0.06, 1.82, 27.18], [-3.36, -1.99, 28.84], [-0.06, 1.82, 30.51], [-4.94, 0.95, 7.53], [-1.65, 4.76, 9.2], [-4.95, 0.95, 10.86], [-1.65, 4.76, 14.17], [0.0, 3.81, 15.84], [-1.65, 4.76, 17.5], [0.0, 3.81, 20.71], [-1.65, 4.76, 22.38], [0.0, 3.81, 24.05], [-1.71, -1.03, 27.18], [-0.06, 3.73, 28.84], [-1.71, -1.04, 30.51], [-3.27, -1.76, 43.34], [-0.8, -0.32, 43.44], [-0.8, 2.51, 43.44], [-3.25, 1.1, 43.44], [0.03, 3.95, 40.96], [-2.44, 2.51, 41.02], [-2.44, -0.33, 41.02], [0.02, 1.09, 41.02], [-1.62, 1.09, 38.64], [-4.09, -0.34, 38.64], [-4.09, 2.52, 38.64], [-1.62, 3.95, 38.64], [-3.27, -1.76, 36.28], [-0.8, -0.32, 36.24], [-0.8, 2.51, 36.24], [-3.25, 1.1, 36.24], [0.03, 3.96, 33.93], [-2.41, 2.5, 33.82], [-2.43, -0.31, 33.79], [-0.0, 1.1, 33.78]], "largest_force_eV_per_A": 0.027}, "run_times": ["structure search with the learned potential PET-MAD and D3 (56 atoms): 76 s on 16 vCPUs (AMD EPYC).", "r²SCAN+rVV10 potentials and edges of a bulk crystal in our DFT code (6 atoms): 6 s on 16 vCPUs (AMD EPYC).", "HSE06 band edges of a bulk crystal in our DFT code (6 atoms): 15 s on 16 vCPUs (AMD EPYC).", "r²SCAN+rVV10 relaxation of a slab in our DFT code, 3 runs (20 to 56 atoms): 35 to 524 s each on 16 vCPUs (Intel Xeon).", "r²SCAN+rVV10 single point of a slab in our DFT code, 3 runs (20 to 56 atoms): 12 to 158 s each on 16 vCPUs (AMD EPYC, Intel Xeon)."]}